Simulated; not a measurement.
{"subject": "a clean grain boundary", "material": "C (diamond)", "boundary": "Σ3 (110)/(114)[1-10] asymmetric tilt boundary", "method": "Plane-wave PAW DFT in our DFT code, at 0 K, without vibrations or spin–orbit coupling. The cell is a periodic bicrystal of 214 atoms, with two equivalent boundaries about 11 Å apart. r²SCAN relaxed its atoms (to 0.01 eV/Å, from a shaken start in place of the program's test for saddles) and its third vector, with the other two held at r²SCAN's bulk lattice. The boundary's energy is the bicrystal's excess over the perfect crystal, on the same k-points in the plane. The work of separation is the energy to part one boundary into two faces in the same repeat, so it has no plastic work and no larger reconstruction. The faces are as the cut leaves them, and may keep part of the boundary. r²SCAN relaxed the faces on a coarser mesh, and their energy is on the bicrystal's. The values in HSE06 and PBEsol are single points on r²SCAN's structures, scaled evenly to each method's own bulk volume. The bicrystal's mesh has 7 k-points (5 in HSE06), a Gaussian smearing of 0.01 eV is extrapolated to none, and the smooth cutoff's middle is 450 eV in r²SCAN, 390 eV in HSE06 and 450 eV in PBEsol. The search for lower electronic states was on for these energies.", "search": "Potentials only proposed the structures. 4,293 trials, many with annealing, varied the grains' slide and the boundary's number of atoms, in repeats of up to 2 coincidence cells. Most ran on Tersoff's and Kumagai's potentials for silicon, scaled to this lattice, and the learned potential PET-MAD ranked the best. The first two searches, which were independent, ended on the same energy. r²SCAN relaxed 2 candidates, and this is the lowest that ended soundly, or the simplest within 0.003 J/m² plus 0.7% of it. The cut is the weakest that the potential found among 150 flat and wavy ones, with the two weakest compared in r²SCAN.", "lab_check": "Our energies of semiconductors' boundaries have no lab check, as we found no usable measurement in Si or Ge.", "our_tests": "These are of samples from all our crystals. Of 62 boundaries searched again, about three times as long and from other seeds, 4 fell by 3 to 5% in energy and no other by over 1%. In 30, grains 1.7 times as thick changed the energy by 1.3% on average (at most 6.5%), and the excess volume by 0.03 Å (10% of its mean). Relaxing 13 again, with no symmetry and the program's own tolerances and test for saddles, left 12 within 0.5%, while one grain of the other transformed. On six, VASP's r²SCAN was within 3% of our DFT code's in the work of separation, and in the energy within 4%, or 0.003 J/m² for a twin of 0.02.", "doubts": ["Its work of separation is an upper bound, as a larger repeat or a further search may find a weaker cut.", "Some of these results are doubtful; see the notes after them."], "geometry": {"disorientation_deg": 60, "lower_grain's_directions": {"x": "[1-10]", "y": "[00-1]"}, "r²SCAN_lattice_constants_A": [3.56, 3.56, 3.56], "in_series": ["the misorientation of the (111) twin, on other planes through [1-10], at 35.3° (the plane's inclination to (111))"]}, "boundary_energy_J_m2": {"r²SCAN": 2.578, "HSE06": 2.693, "PBEsol": 2.474}, "work_of_separation_J_m2": {"r²SCAN": 8.26, "HSE06": 9.04, "PBEsol": 8.82}, "agreement": "The methods agree on the sign of the boundary's energy, and span 8% of r²SCAN's value. The methods agree on the sign of the work of separation, and span 9% of r²SCAN's value.", "r²SCAN_plain_faces": {"about": "r²SCAN relaxed the perfect crystal's slab, 14 Å thick or more and in its smallest repeat, at the flat cut on this plane that the potential found weakest. Where the grains' planes differ, it's the mean of their two slabs. They weren't rebuilt, and here lie well above the faces that the boundary's own cut leaves. The work to those faces is the work of that cleaving less the boundary's energy.", "work_of_cleaving_the_perfect_crystal_J_m2": 11.98, "work_of_separation_to_those_faces_J_m2": 9.4}, "r²SCAN_form": {"about": "A bond joins atoms within 1.93 Å. An atom is disturbed if its nearest shells, of twelve or more atoms, lie, as a root mean square, over a tenth of the shortest bond from their places in either grain. A hole's radius is the distance from its middle to the nearest nucleus. Counts are for one boundary.", "excess_volume_A3_per_A2": 0.18, "repeat_in_coincidence_cells": 2, "repeat's_area_A2": 53.8, "the_boundary's_plane_is": "no mirror or glide plane", "disturbed_atoms_per_nm2": 74.4, "net_bonds_missing_per_nm2": 1.9, "bonds_cut_in_separation_per_nm2": 22.3, "shortest_distances_A": {"bicrystal": {"C–C": 1.43}, "bulk": {"C–C": 1.54}}, "roomiest_hole's_radius_A": {"bicrystal": 1.89, "bulk": 1.54}}, "r²SCAN_sites": {"about": "The 12 most disturbed of the boundary's unlike sites, and then the bulk's.", "columns": ["element", "height_over_the_boundary_A", "in_each_repeat", "bonds", "shortest_bond_A", "mean_bond_A", "voronoi_volume_A3", "bader_charge_e", "moment_muB"], "rows": [["C", -1.45, 1, 4, 1.45, 1.55, 5.7, 0.04, 0.01], ["C", -1.01, 1, 3, 1.5, 1.52, 7.3, -0.09, 0.28], ["C", 0.1, 1, 4, 1.53, 1.55, 5.7, -0.01, 0.0], ["C", 1.45, 2, 4, 1.55, 1.6, 6.5, -0.04, 0.0], ["C", 1.43, 1, 4, 1.54, 1.55, 5.8, 0.0, 0.0], ["C", -1.11, 2, 4, 1.54, 1.55, 5.8, -0.01, 0.0], ["C", 0.18, 2, 4, 1.53, 1.55, 5.7, 0.0, 0.02], ["C", 0.18, 1, 4, 1.56, 1.57, 6.1, -0.01, 0.0], ["C", -2.39, 1, 4, 1.53, 1.55, 5.8, 0.0, 0.0], ["C", -1.07, 1, 4, 1.45, 1.52, 5.6, 0.02, 0.01], ["C", -2.35, 1, 4, 1.56, 1.57, 6.0, -0.01, 0.02], ["C", 1.41, 1, 4, 1.53, 1.55, 5.7, -0.01, 0.0], ["C", "bulk", null, 4, 1.54, 1.54, 5.6, 0.0, 0.0]]}, "band_edges_eV": {"about": "The bicrystal's levels are of its sampled k-points alone, which can miss their extremes by tenths of an eV, and a level within about 0.05 eV of an edge can't be told from it. The grains' edges are the perfect crystal's, aligned by the potentials at the atoms in their middles, and where the grains differ, the edge nearer to midgap is taken, and their offset alone narrows the cell's gap. A level beyond its edge, or a gap wider than the crystal's, comes from that sampling or the thin grains, and means only that no level was found in the gap there.", "r²SCAN": {"gap": 1.84, "the_perfect_crystal's_gap": 4.36, "highest_filled_level_over_the_valence_edge": -0.01, "lowest_empty_level_over_the_conduction_edge": -2.37, "upper_grain's_edges_over_the_lower's": -0.16}, "HSE06": {"gap": 2.6, "the_perfect_crystal's_gap": 5.36, "highest_filled_level_over_the_valence_edge": 0.05, "lowest_empty_level_over_the_conduction_edge": -2.56, "upper_grain's_edges_over_the_lower's": -0.15}, "PBEsol": {"gap": 1.56, "the_perfect_crystal's_gap": 4.04, "highest_filled_level_over_the_valence_edge": -0.02, "lowest_empty_level_over_the_conduction_edge": -2.34, "upper_grain's_edges_over_the_lower's": -0.16}}, "r²SCAN_other_forms": [{"repeat_in_coincidence_cells": 2, "boundary_energy_J_m2": 2.63, "excess_volume_A3_per_A2": 0.12}], "r²SCAN_structure": {"about": "The relaxed bicrystal, in Cartesian Å. One boundary lies at z = 11.40, and the other at about 2.", "cell": [[5.035, 0.0, 0.0], [2.517, 10.68, 0.0], [-2.516, 3.606, 22.81]], "atoms": ["C 5.26 4.00 0.06", "C 3.55 4.00 0.06", "C 1.89 6.61 0.08", "C 4.41 6.64 0.09", "C 3.16 0.11 0.49", "C 0.62 0.11 0.49", "C 1.89 8.10 0.49", "C 4.41 8.11 0.50", "C 3.15 1.59 0.95", "C 0.62 1.59 0.95", "C 3.15 8.39 1.33", "C 5.66 8.39 1.33", "C 1.89 5.67 1.33", "C 3.18 4.79 1.37", "C 5.63 4.79 1.37", "C 4.41 5.74 1.41", "C 1.89 1.85 1.68", "C 3.15 9.88 1.74", "C 5.66 9.88 1.74", "C 4.40 1.82 1.83", "C 4.41 10.16 2.51", "C 6.92 10.12 2.58", "C 3.15 7.51 2.62", "C 1.89 6.60 2.62", "C 5.66 7.51 2.63", "C 4.41 6.63 2.65", "C 3.15 3.92 2.65", "C 0.63 3.92 2.65", "C 1.89 3.00 2.67", "C 4.40 3.08 2.75", "C 4.40 0.83 2.96", "C 4.40 9.36 3.86", "C 3.15 8.43 3.88", "C 5.66 8.43 3.89", "C 1.89 9.29 3.89", "C 1.89 5.75 3.90", "C 4.41 5.74 3.91", "C 0.64 4.85 3.92", "C 3.14 4.86 3.92", "C 1.89 2.15 3.94", "C 0.50 1.38 4.01", "C 3.28 1.37 4.01", "C 4.40 2.37 4.14", "C 3.15 7.55 5.14", "C 4.40 10.25 5.15", "C 5.66 7.55 5.16", "C 1.88 6.66 5.16", "C 4.41 6.65 5.17", "C 1.89 10.21 5.19", "C 3.12 11.13 5.20", "C 5.69 11.12 5.21", "C 1.89 3.09 5.22", "C 0.64 4.01 5.23", "C 3.13 4.02 5.23", "C 4.40 3.19 5.31", "C 3.15 8.43 6.39", "C 4.40 9.35 6.41", "C 5.66 8.46 6.43", "C 1.89 9.33 6.43", "C 4.42 5.77 6.44", "C 1.87 5.79 6.45", "C 0.64 4.89 6.46", "C 3.13 4.91 6.47", "C 1.89 2.22 6.49", "C 0.62 1.35 6.49", "C 3.15 1.33 6.50", "C 4.40 2.25 6.52", "C 3.15 7.49 7.60", "C 4.42 6.66 7.68", "C 1.87 6.67 7.69", "C 5.66 7.59 7.69", "C 4.38 10.24 7.70", "C 1.91 10.23 7.71", "C 3.14 11.15 7.73", "C 3.14 4.03 7.75", "C 0.63 4.02 7.75", "C 1.89 3.13 7.75", "C 5.67 11.11 7.76", "C 4.40 3.13 7.77", "C 3.15 8.31 8.78", "C 4.27 9.31 8.90", "C 2.02 9.30 8.90", "C 5.66 8.53 8.98", "C 4.41 5.82 8.99", "C 1.88 5.83 9.00", "C 3.15 4.94 9.00", "C 0.63 4.93 9.01", "C 3.15 12.07 9.02", "C 1.89 2.25 9.02", "C -0.63 2.26 9.03", "C 5.66 12.00 9.05", "C 3.15 9.85 9.95", "C 3.15 7.60 10.16", "C 0.63 7.68 10.24", "C 4.41 6.76 10.27", "C 1.89 6.76 10.27", "C 3.15 4.05 10.27", "C 1.89 3.17 10.29", "C 0.63 4.08 10.29", "C -0.63 3.17 10.29", "C 3.15 11.24 10.33", "C 5.66 11.20 10.40", "C 3.15 8.86 11.08", "C 1.88 11.48 11.18", "C 4.41 11.48 11.18", "C 0.63 8.83 11.23", "C 3.15 4.94 11.51", "C 4.37 5.89 11.55", "C 1.92 5.89 11.55", "C 0.63 5.01 11.58", "C 1.89 2.29 11.58", "C -0.63 2.29 11.59", "C 1.90 9.09 11.96", "C 4.40 9.09 11.96", "C 3.15 2.57 12.42", "C 0.63 2.58 12.42", "C 1.90 10.57 12.42", "C 4.40 10.57 12.42", "C 3.15 4.04 12.82", "C 0.63 4.07 12.84", "C 2.29 6.68 12.86", "C 4.00 6.68 12.86", "C 1.93 8.16 13.21", "C 4.36 8.16 13.21", "C 0.63 10.86 13.25", "C 3.15 10.87 13.26", "C 5.66 12.35 13.67", "C 1.90 4.34 13.67", "C -0.64 4.34 13.67", "C 3.15 12.36 13.67", "C 0.63 8.43 14.04", "C 3.15 8.50 14.09", "C 1.93 5.81 14.09", "C -0.68 5.81 14.09", "C 0.63 9.94 14.48", "C 4.41 12.64 14.51", "C 1.89 12.64 14.51", "C 3.15 9.97 14.51", "C 0.63 6.12 14.88", "C 1.89 3.44 14.93", "C -0.63 3.44 14.93", "C 3.15 6.09 14.98", "C 0.63 7.58 15.32", "C 4.41 10.25 15.34", "C 1.88 10.25 15.34", "C 3.15 7.59 15.35", "C 4.41 11.74 15.76", "C 0.63 3.74 15.76", "C 1.88 11.74 15.76", "C 3.15 3.73 15.77", "C 0.63 5.22 16.17", "C 4.41 7.89 16.18", "C 1.89 7.89 16.18", "C 3.15 5.21 16.21", "C 4.41 9.37 16.60", "C 3.15 12.04 16.60", "C 1.89 9.37 16.60", "C 0.63 12.04 16.60", "C 0.63 2.84 17.02", "C 3.15 2.84 17.03", "C -0.62 5.51 17.03", "C 1.88 5.51 17.03", "C 3.15 9.66 17.44", "C 0.63 9.66 17.44", "C -0.63 6.99 17.44", "C 1.89 6.99 17.44", "C 3.15 11.15 17.86", "C 0.63 11.15 17.86", "C -0.63 3.14 17.86", "C 1.89 3.14 17.86", "C 3.15 7.29 18.28", "C 0.63 7.29 18.28", "C -0.62 4.62 18.28", "C 1.88 4.62 18.29", "C 3.15 8.77 18.69", "C 0.62 8.77 18.70", "C 1.89 11.45 18.70", "C 4.41 11.44 18.70", "C 1.89 12.93 19.12", "C 3.15 4.92 19.12", "C 4.41 12.93 19.12", "C 0.63 4.92 19.13", "C 1.89 9.07 19.51", "C 3.15 6.40 19.54", "C 0.63 6.40 19.55", "C -0.63 9.07 19.55", "C 1.89 10.55 19.95", "C 0.63 13.23 19.96", "C 3.14 13.22 19.96", "C 4.41 10.55 19.96", "C 1.89 6.70 20.37", "C -1.88 4.03 20.38", "C 0.63 4.03 20.38", "C -0.63 6.70 20.40", "C 1.89 8.20 20.74", "C 0.63 10.85 20.79", "C 3.14 10.85 20.79", "C -0.63 8.17 20.84", "C 1.89 4.32 21.21", "C 0.63 12.33 21.21", "C 3.15 12.33 21.21", "C -0.63 4.34 21.24", "C 0.68 8.48 21.63", "C 3.10 8.48 21.63", "C 1.89 5.78 21.63", "C -0.63 5.86 21.69", "C 4.41 12.61 22.05", "C 0.64 9.95 22.05", "C 1.89 12.62 22.05", "C 3.14 9.95 22.05", "C 4.41 14.10 22.46", "C 1.89 14.11 22.47", "C 0.67 6.13 22.51", "C 3.11 6.13 22.51"]}, "notes_on_the_results": {"doubts": ["On average its cut runs about 2 Å to one side of the boundary's plane, so one face may keep most or all of the boundary.", "The grains are distorted even in their middles (an atom's neighbours lie up to 0.13 Å from their places), so the two boundaries interact. ", "Its other forms may differ from it only in their grains' thickness.", "In r²SCAN and HSE06 the bicrystal is spin-polarised.", "In r²SCAN, HSE06 and PBEsol the cleaved cell is spin-polarised."]}, "run_times": ["search for the boundary's low forms, on Tersoff's potential for silicon (in LAMMPS) and the learned potential PET-MAD, 2 runs: 1,049 to 1,401 s each on 16 vCPUs (AMD EPYC).", "search for the boundary's low forms, on Kumagai's potential for silicon (in LAMMPS) and the learned potential PET-MAD, 2 runs: 1,106 to 1,417 s each on 16 vCPUs (AMD EPYC).", "r²SCAN relaxation of the bulk, in our DFT code (2 atoms): 4 s on 16 vCPUs (AMD EPYC).", "r²SCAN relaxation of one form of the boundary, with single points of it and of the perfect crystal, in our DFT code, 2 runs (214 atoms): 111 to 114 s each on 16 vCPUs (Intel Xeon).", "r²SCAN single points of the bicrystal and the perfect crystal, in our DFT code (214 atoms): 222 s on 32 vCPUs (AMD EPYC).", "search for the weakest cut, on the learned potential PET-MAD, 2 runs (214 to 428 atoms): 370 to 573 s each on 16 vCPUs (AMD EPYC).", "r²SCAN relaxation and single point of the cleaved cell, in our DFT code, 2 runs (214 atoms): 1,028 to 2,484 s each on 32 vCPUs (AMD EPYC, Intel Xeon).", "search for the weakest cut, by annealing on broken bonds and then on the learned potential PET-MAD, 3 runs (214 to 428 atoms): 838 to 1,139 s each on 16 vCPUs (AMD EPYC, Intel Xeon).", "search for the weakest cut, by annealing on broken bonds and then on the learned potential PET-MAD (428 atoms): 2,745 s on 32 vCPUs (AMD EPYC).", "r²SCAN relaxation and single point of the cleaved cell, in our DFT code, 2 runs (68 to 214 atoms): 46 to 109 s each on one H100.", "HSE06 relaxation of the bulk, in our DFT code (2 atoms): 16 s on 16 vCPUs (AMD EPYC).", "HSE06 single points of the bicrystal and the perfect crystal, in our DFT code (214 atoms): 75 s on one H100.", "HSE06 single point of the cleaved cell, in our DFT code (214 atoms): 125 s on one H100.", "PBEsol relaxation of the bulk, in our DFT code (2 atoms): 5 s on 16 vCPUs (AMD EPYC).", "PBEsol single points of the bicrystal and the perfect crystal, in our DFT code (214 atoms): 14 s on one H100.", "PBEsol single point of the cleaved cell, in our DFT code (214 atoms): 28 s on one H100.", "r²SCAN single points of the bicrystal and the perfect crystal, in our DFT code (214 atoms): 39 s on one H100.", "search for the perfect crystal's weakest flat cut, on the learned potential PET-MAD (24 atoms): 48 s on 8 vCPUs (AMD EPYC).", "r²SCAN relaxation and single point of the cleaved cell, in our DFT code (24 atoms): 228 s on 8 vCPUs (Intel Xeon)."]}